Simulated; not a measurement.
{"series": "Adsorption of OHx on fluorinated wurtzite ZnO(0001), with 5.6 bridging F per nm²", "what_changes": "the number of H", "about": "These values are gathered from the members' own records, and the series may have further members that aren't given here. A pair of members is compared in the methods that have both. The methods disagree on it if two put it in opposite orders, each by more than any stated margin, and it's otherwise too close to tell if one is within that margin. Signs are counted likewise. A percentage is null where the mean size is within the margin. Agreement between methods doesn't show that they're right.", "quantities": [{"quantity": "adsorption energy, in eV", "methods_and_checks": ["Plane-wave PAW DFT, with one adsorbate in a periodic slab's cell. A learned potential proposed the poses, r²SCAN+rVV10 relaxed the best, and the other functionals took its lowest structure, which they relaxed again on metals and left as it was elsewhere, so another form may be lower in them. Each value is for the lowest structure found in which the adsorbate stays whole, counted from the clean slab and the free adsorbate, and is negative for binding. A member that reacted in every start, or in effect in its lowest structure, is missing. Reactions weren't searched for and no barrier was calculated, so a member with no remark on a lower product may be only metastable too. Members can also differ in their cell, as each one's coverage shows, and unlike surfaces in their slab's thickness and in how fully they're ended."], "members": [{"member": "O", "note": "0.9 per nm²; O bonded to the surface's Zn at 1.92 Å, with 2 Zn–O bonds of the slab opened, reaching below the outermost atoms; its class is unchecked against measurements", "r²SCAN+rVV10": -2.09, "rev-vdW-DF2": -2.27, "RPBE-D3": -1.79, "HSE06-D3": -1.86, "ωB97M-V": -1.92}, {"member": "OH", "note": "0.9 per nm²; O bonded to the surface's Zn at 2.09 Å; on a denser k-mesh than usual; this state may have a partly filled band, so its energy may depend more than usual on the coverage; its class is unchecked against measurements; its own record has a doubt", "r²SCAN+rVV10": -1.87, "rev-vdW-DF2": -2.06, "RPBE-D3": -1.86}, {"member": "H2O", "note": "0.9 per nm²; O bonded to the surface's Zn at 2.03 Å, hydrogen-bonded, with 2 Zn–F bonds of the slab opened; its class is unchecked against measurements", "r²SCAN+rVV10": -1.15, "rev-vdW-DF2": -1.0, "RPBE-D3": -0.95, "HSE06-D3": -1.08, "ωB97M-V": -1.06}], "agreement": {"margin": 0.05, "all methods": {"on_each_member's_sign": {"agree": 3, "disagree": 0}, "on_each_pair's_order": {"agree": 2, "disagree": 1}}, "rev-vdW-DF2 against r²SCAN+rVV10": {"on_each_member's_sign": {"agree": 3, "disagree": 0}, "on_each_pair's_order": {"agree": 3, "disagree": 0}, "mean_difference": -0.0733, "mean_absolute_difference_as_percent_of_the_mean_size": 10.2, "mean_absolute_difference_in_changes_between_members_as_percent_of_their_mean_size": 36.2}, "RPBE-D3 against r²SCAN+rVV10": {"on_each_member's_sign": {"agree": 3, "disagree": 0}, "on_each_pair's_order": {"agree": 2, "disagree": 1}, "mean_difference": 0.17, "mean_absolute_difference_as_percent_of_the_mean_size": 10.0, "mean_absolute_difference_in_changes_between_members_as_percent_of_their_mean_size": 30.9}, "HSE06-D3 against r²SCAN+rVV10": {"on_each_member's_sign": {"agree": 2, "disagree": 0}, "on_each_pair's_order": {"agree": 1, "disagree": 0}, "mean_difference": 0.15, "mean_absolute_difference_as_percent_of_the_mean_size": 9.3, "mean_absolute_difference_in_changes_between_members_as_percent_of_their_mean_size": 17.0}, "ωB97M-V against r²SCAN+rVV10": {"on_each_member's_sign": {"agree": 2, "disagree": 0}, "on_each_pair's_order": {"agree": 1, "disagree": 0}, "mean_difference": 0.13, "mean_absolute_difference_as_percent_of_the_mean_size": 8.0, "mean_absolute_difference_in_changes_between_members_as_percent_of_their_mean_size": 8.5}}}]}